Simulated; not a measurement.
{"series": "Cu clusters on bare β-Mo₂N(001)", "what_changes": "the number of atoms", "about": "These values are gathered from the members' own records, and the series may have further members that aren't given here. A pair of members is compared in the methods that have both. The methods disagree on it if two put it in opposite orders, each by more than any stated margin, and it's otherwise too close to tell if one is within that margin. Signs are counted likewise. A percentage is null where the mean size is within the margin. Agreement between methods doesn't show that they're right.", "quantities": [{"quantity": "binding of the last atom, against a lone adatom, in eV", "methods_and_checks": ["Slab DFT in our DFT code, on the lowest flat and heaped clusters that a search with learned potentials and DFT found. Each semilocal method relaxed those, and any hybrid's or VASP's values are single points. A positive binding is a gain. One that breaks or much stretches a bond of the slab counts as reacted, and is used only where no other was found, or where most clusters react. A cluster is heaped if an atom sits on top of others, or stands over 1.2 Å above one and clearly further from the slab, so an upright one counts. Any other is called flat, and can be tilted, puckered or even three-dimensional. Either may be a saddle. This method missed our own marks against measurements. In r²SCAN+rVV10, dimers' binding on metals had a median error of 47% (0.09 eV; always guessing the measured median gives 34%), too strong in 6 of 14, with the right sign in 10 of 11 changes over 0.1 eV. Lone atoms' binding, nearly all on metals, had a median error of 26% (0.53 eV; always guessing the measured median gives 15%), too strong in 21 of 26, with the right sign in 48 of 62 changes over 0.1 eV. Whether the flat cluster of six is the lower gave the observed wetting in 50 of 59 pairs, and wrongly said 'wets' in 9 and 'does not wet' in 0, while guessing that metals alone are wetted gets 50. No nitride, silica or passivated face was among these. The search can miss a form's lowest cluster, and the slab, its mesh or a sheet's cell can be too small. A search of twice the effort from another seed, on 25 random pairs whose surface mostly stays intact, ended over 0.1 eV lower for 8 of 129 structures and as much higher for 1 (by at most 1.2 eV, or 11% of that one's binding against free atoms). It found 6 forms that the first hadn't, and missed 3. With a denser mesh (and a metal one layer thicker) or a wider sheet, the binding per atom of 12 clusters of four against free atoms moved by at most 0.09 eV (2%). Heaped less flat moved by at most 0.11 eV (10% of its mean size), but for one case whose new search missed the lowest heap, by 2.0 eV."], "members": [{"member": "2 atoms", "note": "Its own record lists doubts.", "PBEsol": -0.52, "r²SCAN+rVV10": -0.39}, {"member": "3 atoms", "note": "Its own record lists doubts.", "PBEsol": 0.52, "r²SCAN+rVV10": 0.56}, {"member": "4 atoms", "note": "Its own record lists doubts.", "PBEsol": 0.22, "r²SCAN+rVV10": 0.32, "RPBE": 0.27}, {"member": "5 atoms", "note": "Its own record lists doubts.", "PBEsol": 0.38, "r²SCAN+rVV10": 0.48, "RPBE": 0.43}, {"member": "6 atoms", "note": "Its flat form's atoms differ in height by 1.0 Å, so that form isn't a level layer. Its own record lists doubts.", "PBEsol": 0.02, "r²SCAN+rVV10": 0.12, "RPBE": -0.04}], "agreement": {"margin": 0.05, "all methods": {"on_each_member's_sign": {"agree": 4, "disagree": 0, "too_close_to_tell": 1}, "on_each_pair's_order": {"agree": 10, "disagree": 0}}, "r²SCAN+rVV10 against PBEsol": {"on_each_member's_sign": {"agree": 4, "disagree": 0, "too_close_to_tell": 1}, "on_each_pair's_order": {"agree": 10, "disagree": 0}, "mean_difference": 0.094, "mean_absolute_difference_as_percent_of_the_mean_size": 28.3, "mean_absolute_difference_in_changes_between_members_as_percent_of_their_mean_size": 7.4}, "RPBE against PBEsol": {"on_each_member's_sign": {"agree": 2, "disagree": 0, "too_close_to_tell": 1}, "on_each_pair's_order": {"agree": 3, "disagree": 0}, "mean_difference": 0.0133, "mean_absolute_difference_as_percent_of_the_mean_size": 25.8, "mean_absolute_difference_in_changes_between_members_as_percent_of_their_mean_size": 30.6}}}, {"quantity": "energy per atom over the bulk metal, in eV", "methods_and_checks": ["Slab DFT in our DFT code, on the lowest flat and heaped clusters that a search with learned potentials and DFT found. Each semilocal method relaxed those, and any hybrid's or VASP's values are single points. A positive binding is a gain. One that breaks or much stretches a bond of the slab counts as reacted, and is used only where no other was found, or where most clusters react. A cluster is heaped if an atom sits on top of others, or stands over 1.2 Å above one and clearly further from the slab, so an upright one counts. Any other is called flat, and can be tilted, puckered or even three-dimensional. Either may be a saddle. This method missed our own marks against measurements. In r²SCAN+rVV10, dimers' binding on metals had a median error of 47% (0.09 eV; always guessing the measured median gives 34%), too strong in 6 of 14, with the right sign in 10 of 11 changes over 0.1 eV. Lone atoms' binding, nearly all on metals, had a median error of 26% (0.53 eV; always guessing the measured median gives 15%), too strong in 21 of 26, with the right sign in 48 of 62 changes over 0.1 eV. Whether the flat cluster of six is the lower gave the observed wetting in 50 of 59 pairs, and wrongly said 'wets' in 9 and 'does not wet' in 0, while guessing that metals alone are wetted gets 50. No nitride, silica or passivated face was among these. The search can miss a form's lowest cluster, and the slab, its mesh or a sheet's cell can be too small. A search of twice the effort from another seed, on 25 random pairs whose surface mostly stays intact, ended over 0.1 eV lower for 8 of 129 structures and as much higher for 1 (by at most 1.2 eV, or 11% of that one's binding against free atoms). It found 6 forms that the first hadn't, and missed 3. With a denser mesh (and a metal one layer thicker) or a wider sheet, the binding per atom of 12 clusters of four against free atoms moved by at most 0.09 eV (2%). Heaped less flat moved by at most 0.11 eV (10% of its mean size), but for one case whose new search missed the lowest heap, by 2.0 eV."], "members": [{"member": "2 atoms", "note": "Its own record lists doubts.", "PBEsol": 0.71, "r²SCAN+rVV10": 0.79}, {"member": "3 atoms", "note": "Its own record lists doubts.", "PBEsol": 0.45, "r²SCAN+rVV10": 0.54, "RPBE": 0.41}, {"member": "4 atoms", "note": "Its own record lists doubts.", "PBEsol": 0.4, "r²SCAN+rVV10": 0.48, "RPBE": 0.34}, {"member": "5 atoms", "note": "Its own record lists doubts.", "PBEsol": 0.33, "r²SCAN+rVV10": 0.41, "RPBE": 0.27}, {"member": "6 atoms", "note": "Its flat form's atoms differ in height by 1.0 Å, so that form isn't a level layer. Its own record lists doubts.", "PBEsol": 0.35, "r²SCAN+rVV10": 0.42, "RPBE": 0.3}], "agreement": {"margin": 0.04, "all methods": {"on_each_member's_sign": {"agree": 5, "disagree": 0}, "on_each_pair's_order": {"agree": 8, "disagree": 0, "too_close_to_tell": 2}}, "r²SCAN+rVV10 against PBEsol": {"on_each_member's_sign": {"agree": 5, "disagree": 0}, "on_each_pair's_order": {"agree": 9, "disagree": 0, "too_close_to_tell": 1}, "mean_difference": 0.08, "mean_absolute_difference_as_percent_of_the_mean_size": 17.9, "mean_absolute_difference_in_changes_between_members_as_percent_of_their_mean_size": 4.7}, "RPBE against PBEsol": {"on_each_member's_sign": {"agree": 4, "disagree": 0}, "on_each_pair's_order": {"agree": 4, "disagree": 0, "too_close_to_tell": 2}, "mean_difference": -0.0525, "mean_absolute_difference_as_percent_of_the_mean_size": 13.7, "mean_absolute_difference_in_changes_between_members_as_percent_of_their_mean_size": 17.1}}}, {"quantity": "heaped less flat, for the whole cluster (positive if flat is lower), in eV", "methods_and_checks": ["Slab DFT in our DFT code, on the lowest flat and heaped clusters that a search with learned potentials and DFT found. Each semilocal method relaxed those, and any hybrid's or VASP's values are single points. A positive binding is a gain. One that breaks or much stretches a bond of the slab counts as reacted, and is used only where no other was found, or where most clusters react. A cluster is heaped if an atom sits on top of others, or stands over 1.2 Å above one and clearly further from the slab, so an upright one counts. Any other is called flat, and can be tilted, puckered or even three-dimensional. Either may be a saddle. This method missed our own marks against measurements. In r²SCAN+rVV10, dimers' binding on metals had a median error of 47% (0.09 eV; always guessing the measured median gives 34%), too strong in 6 of 14, with the right sign in 10 of 11 changes over 0.1 eV. Lone atoms' binding, nearly all on metals, had a median error of 26% (0.53 eV; always guessing the measured median gives 15%), too strong in 21 of 26, with the right sign in 48 of 62 changes over 0.1 eV. Whether the flat cluster of six is the lower gave the observed wetting in 50 of 59 pairs, and wrongly said 'wets' in 9 and 'does not wet' in 0, while guessing that metals alone are wetted gets 50. No nitride, silica or passivated face was among these. The search can miss a form's lowest cluster, and the slab, its mesh or a sheet's cell can be too small. A search of twice the effort from another seed, on 25 random pairs whose surface mostly stays intact, ended over 0.1 eV lower for 8 of 129 structures and as much higher for 1 (by at most 1.2 eV, or 11% of that one's binding against free atoms). It found 6 forms that the first hadn't, and missed 3. With a denser mesh (and a metal one layer thicker) or a wider sheet, the binding per atom of 12 clusters of four against free atoms moved by at most 0.09 eV (2%). Heaped less flat moved by at most 0.11 eV (10% of its mean size), but for one case whose new search missed the lowest heap, by 2.0 eV."], "members": [{"member": "4 atoms", "note": "Its own record lists doubts.", "PBEsol": 1.65, "r²SCAN+rVV10": 1.59, "RPBE": 1.36}, {"member": "5 atoms", "note": "Its own record lists doubts.", "PBEsol": 1.24, "r²SCAN+rVV10": 1.09}, {"member": "6 atoms", "note": "Its flat form's atoms differ in height by 1.0 Å, so that form isn't a level layer. Its own record lists doubts.", "PBEsol": 1.64, "RPBE": 1.34}], "agreement": {"margin": 0.05, "all methods": {"on_each_member's_sign": {"agree": 3, "disagree": 0}, "on_each_pair's_order": {"agree": 1, "disagree": 0, "too_close_to_tell": 1}}, "r²SCAN+rVV10 against PBEsol": {"on_each_member's_sign": {"agree": 2, "disagree": 0}, "on_each_pair's_order": {"agree": 1, "disagree": 0}, "mean_difference": -0.105, "mean_absolute_difference_as_percent_of_the_mean_size": 7.3, "mean_absolute_difference_in_changes_between_members_as_percent_of_their_mean_size": 22.0}, "RPBE against PBEsol": {"on_each_member's_sign": {"agree": 2, "disagree": 0}, "on_each_pair's_order": {"agree": 0, "disagree": 0, "too_close_to_tell": 1}, "mean_difference": -0.295, "mean_absolute_difference_as_percent_of_the_mean_size": 17.9, "mean_absolute_difference_in_changes_between_members_as_percent_of_their_mean_size": null}}}]}